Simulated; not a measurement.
{"formula": "Ba3CeInS6", "space_group": "R-3c", "property": "band gap", "method": {"name": "HSE06, without phonons or spin–orbit coupling", "program": "dft", "known_error": "We have no test on such magnets, and in our tests on 44 magnetic insulators of 3d metals HSE06 missed the measured gap by 0.7 eV on average."}, "notes": ["HSE06 with spin–orbit coupling isn't set up here for magnets.", "Spin–orbit coupling, which is left out, splits a partly filled f shell, and may change this gap markedly.", "The remaining notes are on the crystal's structure and ground state.", "r²SCAN leaves the 4f electron of trivalent Ce at the Fermi level, which can make an insulator a metal. A partly filled 4f shell has several states in r²SCAN, and a calculation can end in one that is up to 0.1 eV per atom above the lowest.", "r²SCAN+rVV10 can choose the wrong magnetic order, or give one to a crystal that really has none."], "caution": "The crystal's structure or ground state is in some doubt; see the notes after the results.", "structure": {"cell": {"a": 12.136, "c": 14.048}, "sites": [["Ba", "18e", 0.3795, 0, 0.25], ["Ce", "6a", 0, 0, 0.25], ["In", "6b", 0, 0, 0], ["S", "36f", 0.028, 0.1866, 0.3869]], "relaxed_in": "r²SCAN+rVV10", "starting_structure": "a guess, made by putting other elements into another crystal's structure, and relaxing or resizing it with learned potentials"}, "values": {"band_gap_eV": 3.15, "gap_type": "direct", "valence_top_at": "Γ", "conduction_bottom_at": "Γ", "least_direct_gap_eV": 3.15, "band_gap_with_spin_orbit_eV": null}, "ground_state": {"method": "r²SCAN+rVV10", "program": "dft", "energy_above_hull_meV_per_atom": 0, "band_gap_eV": 1.02, "magnetic_order": "antiferromagnetic", "kind_of_order_is_decided_in_this_method": false}, "notes_on_the_results": {"notes": ["HSE06's result is from a start with the d or f orbitals filled another way.", "From the usual start a spin shrank or turned over, and the run ended 14 meV per atom higher, with no atom moved.", "The remaining notes are on the crystal's structure and ground state.", "The magnetic order is undecided, since the states that were compared may fill their orbitals differently."]}, "run_times": {"this_property": ["HSE06 single point with band energies (22 atoms, 3×3×3 k-mesh, bands at 5 k-points, spin-polarised): 29 min on 16 vCPUs (Intel Xeon).", "HSE06 single point with band energies (22 atoms, 3×3×3 k-mesh, bands at 5 k-points, spin-polarised): 7.8 min on 32 vCPUs (Intel Xeon).", "PBEsol+U single point, 2 runs (22 atoms, 4 k-points, spin-polarised): 14 to 18 s each on 4 vCPUs (Intel Xeon).", "PBEsol+U search for the lowest filling of the orbitals (22 atoms, 4 k-points, spin-polarised, light settings): 47 s on 4 vCPUs (Intel Xeon).", "Together these used 12 vCPU-hours."]}}